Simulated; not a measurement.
{"film": "amorphous In–Ga oxide (In:Ga = 1:2)", "defect": "an oxygen vacancy", "series": "Oxygen vacancies in amorphous In–Ga oxide (In:Ga = 1:2), from site to site", "method": "Plane-wave PAW DFT in our DFT code, at the one k-point (¼, ¼, ¼) and at the film's own fixed lattice. r²SCAN found the structures, with the middle of a smooth cutoff at 330 eV in the searches and then at 540 eV. HSE06, DD-PBE0 and HISS are single points at those structures, at 510 eV. DD-PBE0 has 1/ε∞ = 0.284 of exact exchange, by the film's calculated ε∞, and HISS is a double range-separated hybrid. An even number of electrons was relaxed without spin, and then tested for a lower magnetic state in r²SCAN, but in the hybrids only at saddles with a narrow gap. \"HSE06, relaxed\" is no single point, but has each structure converged again in HSE06. At each charge DFT relaxed starting structures about the site, and for a full shell that stayed there a learned potential proposed more. The lowest form at the site was taken, which needn't be the lowest in the cell. Where hops were searched, it then settled, step by step, into any lower minimum that it reaches with its electrons kept, either over less than 0.2 eV or, if that minimum is no hop away, by a way no higher than its lowest hop. Values are for the settled form unless they say otherwise. A vacancy lies at that O site of the perfect film which is left over when all O are matched to those by the least movement, so it can move while trapped electrons stay on some of the same metals. An ionised one often settles at another site, and its main level then includes that move. Annealing, which wasn't done, would let an ionised one find lower sites and the glass close up further about it, and so raise its levels. A hop moves an O or H by over 1.5 Å to another site, or changes what an H is bonded to. It keeps any trapped electrons at every minimum and saddle on its way, and in r²SCAN has a barrier back of at least 0.15 eV. Its barrier is r²SCAN's highest saddle over the start, with no zero-point energy or correction for images. Where it has several, those within 0.1 eV of that one were tested too, and some lower ones, as where its prefactor is large. Its rate adds the waiting time over any of them that lengthens the wait by a quarter or more in some method. An untested one may still be the slowest. A rate is along that one way, and counts no time in any minimum but the start. A hop's end may fall further. A single hop may be undone, so these aren't the activation energies of diffusion. Climbing-image nudged elastic bands (NEBs) ran towards the likeliest neighbouring minima. A saddle was sought at each hump, and any that converged was relaxed down both sides, until saddles, or NEBs with no hump, joined the two ends, or a few rounds had run. The lowest hops found are given, with each sort of end in turn. Rates are from harmonic transition-state theory with quantum modes and no thermal expansion, times Skodje and Truhlar's tunnelling factor for a parabolic barrier. A prefactor is one saddle's rate divided by exp(−barrier/kT), so it includes the zero-point energy, which the barrier leaves out. Every method's rate has r²SCAN's prefactor, in which any other mode within 15 cm⁻¹ of zero counts as 15. The modes are the whole cell's, at the lower cutoff. Structures and charges are r²SCAN's. In, Ga and Zn count as bonded to O within 2.65, 2.35 and 2.5 Å, and to H within 2.45, 2.2 and 2.25. A bond to O is broken or made if it passes that by 0.15 Å on both sides. Coordinates are in Å from the O, the vacant site, the H or the middle of two H.", "film's_making": "The film is modelled by 8 cubic, periodic and stoichiometric cells of 180 atoms, with no surface and no hydrogen of their own. A learned potential cooled each from a melt, at 10 K/ps from 1,900 to 700 K, at no pressure. r²SCAN relaxed the cells to zero pressure, though a cube keeps a shear stress of about 1 GPa, and aged them: it put a vacancy (neutral, and +2) or a proton at each O, or a hydride beside each metal atom, relaxed, undid that and relaxed again, and kept any form that was over 0.04 eV lower with no O–O or metal–metal bond. A wider search can still find lower ones. A sputtered or ALD film isn't made so, and its structure may differ.", "known_errors": "At 34 sites r²SCAN's search was repeated with twice the effort and another seed. Of their 50 lowest barriers, 37 stayed within 0.05 eV. The rest moved by a median of 24%, and three several-fold, mostly as the defect began in another form. At the full cutoff and with opposite finite differences, 12 hops' r²SCAN prefactors moved by 0.08 of a decade (root mean square; 20%), but the harmonic approximation itself wasn't tested. Converged again in cells eight times as large, in r²SCAN at the lower cutoff, 61 barriers moved by 0.10 eV (root mean square; 12% of their mean), and most where the defect rearranges the film widely. Nine more had saddles whose filled level lay over r²SCAN's conduction edge or within 0.3 eV of it, and at least four of those ionised. Even with their electrons kept at the defect, the nine fell by 25% on average (17% in HSE06 at those structures), and two by over 75%. At the same structures, 31 r²SCAN barriers differed in VASP by 0.05 eV (root mean square; 6%). Against the RPA at the same structures, 36 barriers of defects with H were on average 12% lower in r²SCAN, and 7 to 8% in HSE06 and DD-PBE0, while HISS's scattered by 12%. For 24 of bare vacancies, the root mean square difference was 5% in HSE06 and DD-PBE0, 10% in r²SCAN and 14% in HISS. ", "lab_check": "We found no measured barrier or rate that is known to be this defect's, so these values are unchecked. Models of films' anneals and transistors' drift that were built on like calculations have missed their tests against measurements.", "cell": {"atoms": "In24 Ga48 O108", "side_Å": 13.07, "film's_density_g/cm³": 5.82}, "site": "cell 6, site 135 (Ga3), an O that was chosen at random, apart from its cell's others", "charges": [{"charge": "+2", "start": {"vacant_O_site_in_the_perfect_film,_which_isn't_the_chosen_one": {"its_metals_(and_how_many_O_each_has)": "Ga at 1.95 Å (5 O), Ga at 2.06 Å (5 O), In at 2.17 Å (6 O), In at 2.25 Å (7 O)", "Bader_charge_e": -1.31, "electron's_potential_energy_over_the_mean_at_O_eV": 0.45}}, "search": "25 relaxations at neighbouring places, 48 NEBs and 52 saddles", "hops": [{"hop": "the vacancy moves", "saddles_on_the_way": 1, "at_the_highest": "a rearrangement on the way", "film's_change": {"furthest_move": "O by 2.27 Å", "move_over_0.5_Å": "4 O, 2 Ga and 1 In", "bonds_broken": "1 In–O and 2 Ga–O", "bonds_made": "3 In–O and 2 Ga–O"}, "saddle": {"its_unstable_mode_moves_most": "Ga", "moving_O's_metals": "Ga at 1.83 Å (4 O), In at 2.13 Å (5 O), Ga at 2.35 Å (5 O)", "atoms_within_3.5_Å_of_the_moving_O_xyz": "O 0.00 0.00 0.00; Ga -0.14 1.33 1.25; In -1.09 -1.43 1.15; Ga 1.43 -1.68 -0.80; Ga -0.42 0.24 -2.48; O 1.19 -0.65 -2.29; O -0.01 -2.66 -0.20; O -1.62 0.63 2.16; O 1.26 1.69 2.38; O -1.96 -0.92 -2.34; O -0.42 3.08 0.83; O 2.94 -1.37 0.17; O -3.00 1.03 -0.78; O 2.37 2.32 -0.48; O 0.81 1.92 -2.63", "imaginary_wavenumber_cm⁻¹": 111}, "end": {"metals_about_the_emptied_site": "In2Ga2"}, "end_over_the_start_eV": {"r²SCAN": 0.44, "HSE06": 0.56, "DD-PBE0": 0.6, "HISS": 0.75}, "barrier_eV": {"r²SCAN": 0.69, "HSE06": 0.84, "DD-PBE0": 0.89, "HISS": 1.12, "HSE06, relaxed": 0.84}, "barrier's_range_across_methods": {"eV": 0.42, "percent_of_their_mean": 48}, "zero-point_change_eV": -0.07, "rates": {"100 °C": {"prefactor_THz": 37.0, "log10_of_the_rate_per_second": {"r²SCAN": 4.2, "HSE06": 2.3, "DD-PBE0": 1.5, "HISS": -1.5, "HSE06, relaxed": 2.3}, "range_in_decades": 5.7}, "250 °C": {"prefactor_THz": 26.0, "log10_of_the_rate_per_second": {"r²SCAN": 6.7, "HSE06": 5.4, "DD-PBE0": 4.8, "HISS": 2.7, "HSE06, relaxed": 5.4}, "range_in_decades": 4.1}, "400 °C": {"prefactor_THz": 23.0, "log10_of_the_rate_per_second": {"r²SCAN": 8.2, "HSE06": 7.1, "DD-PBE0": 6.7, "HISS": 5.0, "HSE06, relaxed": 7.1}, "range_in_decades": 3.2}}, "notes": ["At the end, relaxing in HSE06 led to another structure, with a move of 0.8 Å, so that has no value."]}, {"hop": "the vacancy moves", "saddles_on_the_way": 2, "film's_change": {"furthest_move": "O by 1.53 Å", "move_over_0.5_Å": "2 O, 2 In and 1 Ga", "bonds_broken": "3 In–O", "bonds_made": "3 In–O and 1 Ga–O"}, "saddle": {"its_unstable_mode_moves_most": "O", "moving_O's_metals": "Ga at 1.81 Å (4 O), In at 2.07 Å (6 O)", "atoms_within_3.5_Å_of_the_moving_O_xyz": "O 0.00 0.00 0.00; Ga -1.19 0.96 -0.98; In 1.92 0.30 0.71; Ga 0.95 -2.44 -0.92; O -2.17 -0.35 -1.84; O 2.32 -1.71 0.04; O 1.25 -0.40 2.65; O -0.31 2.28 -1.93; O 2.52 1.47 -1.12; O -2.56 1.85 -0.04; O -0.53 -3.14 -0.04; In -0.67 -0.10 3.22; O -1.60 -1.88 2.44; In -2.53 -2.20 -0.92", "imaginary_wavenumber_cm⁻¹": 92}, "end": {"metals_about_the_emptied_site": "In2Ga2"}, "end_over_the_start_eV": {"r²SCAN": 0.64, "HSE06": 0.78, "DD-PBE0": 0.84, "HISS": 1.04, "HSE06, relaxed": 0.78}, "barrier_eV": {"r²SCAN": 0.81, "HSE06": 0.95, "DD-PBE0": 1.01, "HISS": 1.19, "HSE06, relaxed": 0.95}, "barrier's_range_across_methods": {"eV": 0.38, "percent_of_their_mean": 39}, "zero-point_change_eV": -0.07, "rates": {"100 °C": {"prefactor_THz": 89.0, "log10_of_the_rate_per_second": {"r²SCAN": 3.0, "HSE06": 1.1, "DD-PBE0": 0.3, "HISS": -2.2, "HSE06, relaxed": 1.1}, "range_in_decades": 5.2}, "250 °C": {"prefactor_THz": 67.0, "log10_of_the_rate_per_second": {"r²SCAN": 6.1, "HSE06": 4.6, "DD-PBE0": 4.1, "HISS": 2.3, "HSE06, relaxed": 4.7}, "range_in_decades": 3.7}, "400 °C": {"prefactor_THz": 60.0, "log10_of_the_rate_per_second": {"r²SCAN": 7.7, "HSE06": 6.6, "DD-PBE0": 6.2, "HISS": 4.9, "HSE06, relaxed": 6.7}, "range_in_decades": 2.9}}}, {"hop": "the vacancy moves", "saddles_on_the_way": 2, "film's_change": {"furthest_move": "O by 2.28 Å", "move_over_0.5_Å": "4 O and 1 Ga", "bonds_broken": "1 In–O and 1 Ga–O", "bonds_made": "2 In–O and 1 Ga–O"}, "saddle": {"its_unstable_mode_moves_most": "O", "moving_O's_metals": "Ga at 1.79 Å (4 O), In at 2.09 Å (5 O)", "atoms_within_3.5_Å_of_the_moving_O_xyz": "O 0.00 0.00 0.00; Ga -1.66 -0.17 0.67; In 1.80 0.40 0.98; Ga 0.66 -2.26 -0.66; O -0.10 -1.40 -2.14; O 2.24 -0.89 -0.89; In -1.12 1.51 -1.96; O -2.60 0.52 -0.81; Ga 1.45 -0.32 -2.46; O -1.81 -1.94 1.25; O 0.88 0.23 2.81; O 0.78 1.36 -2.69; O -1.96 0.50 2.37; O 2.38 2.08 -0.02", "imaginary_wavenumber_cm⁻¹": 184}, "end": {"metals_about_the_emptied_site": "In2Ga"}, "end_over_the_start_eV": {"r²SCAN": 0.85, "HSE06": 0.85, "DD-PBE0": 0.84, "HISS": 0.85, "HSE06, relaxed": 0.85}, "barrier_eV": {"r²SCAN": 1.32, "HSE06": 1.42, "DD-PBE0": 1.45, "HISS": 1.6, "HSE06, relaxed": 1.42}, "barrier's_range_across_methods": {"eV": 0.28, "percent_of_their_mean": 19}, "zero-point_change_eV": -0.05, "rates": {"100 °C": {"prefactor_THz": 46.0, "log10_of_the_rate_per_second": {"r²SCAN": -4.2, "HSE06": -5.5, "DD-PBE0": -6.0, "HISS": -8.0, "HSE06, relaxed": -5.5}, "range_in_decades": 3.8}, "250 °C": {"prefactor_THz": 38.0, "log10_of_the_rate_per_second": {"r²SCAN": 0.9, "HSE06": -0.1, "DD-PBE0": -0.4, "HISS": -1.8, "HSE06, relaxed": -0.1}, "range_in_decades": 2.7}, "400 °C": {"prefactor_THz": 36.0, "log10_of_the_rate_per_second": {"r²SCAN": 3.7, "HSE06": 2.9, "DD-PBE0": 2.7, "HISS": 1.6, "HSE06, relaxed": 2.9}, "range_in_decades": 2.1}}}], "notes": ["The search also has a saddle that r²SCAN converged from a structure to which HSE06 had carried a higher one."]}, {"charge": "0", "start": {"vacant_O_site_in_the_perfect_film": {"its_metals_(and_how_many_O_each_has)": "Ga at 1.85 Å (4 O), Ga at 1.92 Å (4 O), Ga at 1.94 Å (5 O)", "Bader_charge_e": -1.33, "electron's_potential_energy_over_the_mean_at_O_eV": -0.3}, "trapped_electrons": {"of_the_highest_filled_level": "Ga with 3 O has 25% (and gains 0.71 e), In with 4 O has 16% (and gains 0.42 e)", "closest_of_those_metals": "Ga–In at 2.78 Å, against 4.09 in the perfect film"}}, "search": "13 relaxations at neighbouring places, 20 NEBs and 21 saddles", "ionising": "It can give electrons to the conduction band. In r²SCAN the lowest such way found has its top 0.04 eV over the start. That is only an upper bound, and has no rate, since the band lies well over its true edge at this k-point. That way is lower than any hop that was found at this charge, so in r²SCAN it would probably ionise first.", "hops": [{"hop": "the vacancy moves", "saddles_on_the_way": 2, "film's_change": {"furthest_move": "O by 2.59 Å", "move_over_0.5_Å": "2 O, 1 Ga and 1 In", "bonds_broken": "1 In–O and 2 Ga–O", "bonds_made": "2 Ga–O"}, "saddle": {"its_unstable_mode_moves_most": "O", "moving_O's_metals": "Ga at 1.90 Å (4 O), In at 2.19 Å (5 O)", "atoms_within_3.5_Å_of_the_moving_O_xyz": "O 0.00 0.00 0.00; Ga -1.86 -0.12 0.34; In 1.93 1.01 0.19; Ga -0.76 1.61 -1.63; Ga 0.28 -1.58 2.01; O -1.66 0.77 1.94; O -2.49 0.94 -1.13; O -0.96 -2.07 -1.80; O 1.21 1.78 2.05; O 2.36 1.00 -1.91; O 2.11 -2.01 -1.35; O -0.33 0.78 -3.21; In -0.80 2.78 1.78; Ga 0.60 -3.04 -1.44; O -3.14 -1.47 0.09", "imaginary_wavenumber_cm⁻¹": 383}, "end": {"trapped_electrons": {"of_the_highest_filled_level": "Ga with 3 O has 28% (and gains 0.81 e), In with 5 O has 12% (and gains 0.30 e)", "closest_of_those_metals": "Ga–In at 2.90 Å, against 3.62 in the perfect film"}, "metals_about_the_emptied_site": "In2Ga2"}, "end_over_the_start_eV": {"r²SCAN": 0.3, "HSE06": 0.39, "DD-PBE0": 0.43, "HISS": 0.56, "HSE06, relaxed": 0.38}, "barrier_eV": {"r²SCAN": 2.05, "HSE06": 2.36, "DD-PBE0": 2.55, "HISS": 2.98, "HSE06, relaxed": 2.35}, "barrier's_range_across_methods": {"eV": 0.93, "percent_of_their_mean": 38}, "zero-point_change_eV": -0.09, "rates": {"100 °C": {"prefactor_THz": 240.0, "log10_of_the_rate_per_second": {"DD-PBE0": -20.1, "HISS": -25.9, "HSE06, relaxed": -17.4}, "range_in_decades": 8.5}, "250 °C": {"prefactor_THz": 160.0, "log10_of_the_rate_per_second": {"DD-PBE0": -10.4, "HISS": -14.6, "HSE06, relaxed": -8.5}, "range_in_decades": 6.1}, "400 °C": {"prefactor_THz": 130.0, "log10_of_the_rate_per_second": {"DD-PBE0": -5.0, "HISS": -8.2, "HSE06, relaxed": -3.5}, "range_in_decades": 4.7}}, "notes": ["At the saddle, in r²SCAN and HSE06, the highest filled level lies over the conduction edge or within 0.3 eV of it, so in a larger cell the band may take its electrons."]}]}], "note_on_the_runs": "A run of rough relaxations has up to four, with the time of all and the steps of the longest.", "run_times": ["rough r²SCAN relaxations of a search, in our DFT code, 15 runs (179 atoms): 76 to 1,089 s each on 4 vCPUs (AMD EPYC, Intel Xeon).", "rough r²SCAN bands, with their saddles and descents, in our DFT code, 67 runs (179 atoms): 300 to 4,254 s each on 4 vCPUs (AMD EPYC, Intel Xeon).", "r²SCAN saddle search and single point, in our DFT code, 5 runs (179 atoms): 511 to 1,207 s each on 8 vCPUs (Intel Xeon).", "HSE06 saddle search and single point, in our DFT code, 5 runs (179 atoms): 30 to 103 s each on one H100.", "a rough r²SCAN saddle and its descents, in our DFT code (179 atoms): 1,817 s on 4 vCPUs (Intel Xeon).", "rough r²SCAN bands, with their saddles and descents, in our DFT code (179 atoms): 1,214 s on 8 vCPUs (Intel Xeon).", "single points in HSE06, DD-PBE0, HISS, with the search for lower states, in our DFT code, 8 runs (179 atoms): 39 to 118 s each on one H100.", "r²SCAN relaxation and single point, in our DFT code, 5 runs (179 atoms): 291 to 1,014 s each on 8 vCPUs (AMD EPYC 9755, Intel Xeon).", "HSE06 relaxation and single point, in our DFT code, 4 runs (179 atoms): 22 to 34 s each on one H100.", "the whole cell's rough r²SCAN force constants, by finite differences, in our DFT code, 6 runs (179 atoms): 181 to 223 s each on one H100."]}